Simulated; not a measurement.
{"formula": "LiPa8S17", "space_group": "C2/m", "property": "orbital make-up of the electronic states", "method": {"name": "r²SCAN, with Löwdin's projections of the states", "program": "our DFT code", "known_error": "In our tests on 61 crystals, our DFT code and VASP agreed within 0.05 eV on a centre and 1 point on a share nine times in ten, but another choice of orbitals often changes a share by 10 to 60% of itself, and typically moves a centre by 0.1 eV, or by 0.3 for an early metal's d and 0.7 for a metal's p."}, "notes": ["Our DFT code projects the states on free atoms' orbitals, made orthogonal by Löwdin's method, and our own script averages over energy, so counts and shares are approximate.", "A shell's centre is the mean energy of the middle 80% of its filled states, over all its element's atoms, and its marks are the means around their 10% and 90% points. Its count includes its share of the bonds, so a formally empty shell has one too.", "Energies are from the Fermi level, and states are counted down to −12 eV, or −17 for Pa 6d and S 3p. A shell may have gaps between its marks, so its centre is a mean and needn't be a level. Weight in a distant band can pull a mark far out, and the centre too.", "In reality the 5f states of Pa are much changed by spin–orbit coupling and by correlation, which are left out, so their figures are only a rough guide.", "Densities of states are of both spins, and are converged to about 5%, except beside narrow peaks and in dips. Those at the Fermi level are averaged over about 0.1 eV, so beside a steep edge they take in its tail.", "The rest of the states lies in shells that aren't named, such as most elements' outer s, or in no orbital, as between the atoms. Most metals' empty p shells aren't projected on, so their neighbours' counts and shares take in part of that weight.", "The d shell of Pa is wide enough to take in part of the neighbours' states, so its weight in the filled states and at the Fermi level can be too high.", "The remaining notes are on the crystal's structure and ground state.", "Few compounds of Pa have been made, so a missing competing phase is likelier than usual.", "A partly filled 5f shell has several states in r²SCAN, and a calculation can end in one that is up to 0.1 eV per atom above the lowest, with another gap and another ranking of the magnetic orders.", "r²SCAN puts the filled 5f levels of protactinium too high and the empty ones too low, which can close a gap, and then makes its magnetic order unreliable.", "r²SCAN can give a metal moments that are too large, or that the real one lacks, and can choose the wrong order."], "caution": "The crystal's structure or ground state is in some doubt; see the notes after the results.", "structure": {"cell": {"a": 13.464, "b": 8.41, "c": 10.502, "beta": 101.72}, "sites": [["Li", "2a", 0, 0, 0], ["Pa", "4i", 0.2023, 0, 0.4566], ["Pa", "4i", 0.313, 0, 0.9808], ["Pa", "8j", 0.0591, 0.2408, 0.7051], ["S", "2c", 0, 0, 0.5], ["S", "4i", 0.0603, 0, 0.2301], ["S", "4i", 0.2132, 0, 0.7208], ["S", "4i", 0.3036, 0, 0.2478], ["S", "4i", 0.4802, 0, 0.8318], ["S", "8j", 0.1271, 0.3046, 0.4679], ["S", "8j", 0.1355, 0.194, 0.9644]], "relaxed_in": "r²SCAN", "starting_structure": "a guess, made by putting other elements into another crystal's structure, and relaxing or resizing it with learned potentials"}, "values": {"filled_shells": {"Pa 6d": {"electrons_per_atom": 2.4, "centre_eV": null, "lower_mark_eV": null, "upper_mark_eV": -2.8}, "Pa 5f": {"electrons_per_atom": 1.8, "centre_eV": -1.74, "lower_mark_eV": -4.2, "upper_mark_eV": -0.1}, "S 3p": {"electrons_per_atom": 4.4, "centre_eV": -3.8, "lower_mark_eV": -5.5, "upper_mark_eV": -2.2}}, "states_at_the_fermi_level_per_eV_per_atom": 0.42, "mean_states_per_eV_per_atom_in_ranges_from_the_fermi_level": {"−1.5 to 0 eV": 0.18, "−0.3 to 0 eV": 0.62, "0 to 0.3 eV": 0.66, "0 to 1.5 eV": 2.2}, "shares_at_the_fermi_level_percent": {"Pa 5f": 86, "Pa 6d": 8, "S 3p": 4, "the rest": 2}, "states_at_the_fermi_level_per_eV_per_atom_of_its_element": {"Pa 6d": 0.11, "Pa 5f": 1.19, "S 3p": 0.025}}, "ground_state": {"method": "r²SCAN", "program": "our DFT code", "energy_above_hull_meV_per_atom": 0, "magnetic_order": "ferromagnetic"}, "notes_on_the_results": {"notes": ["Part of Pa 6d lies far down, among the s bands, which pull its lower mark down to −13.5 eV, and can pull its centre too, which comes out at −5.86 eV, so neither is given as a value.", "Within 1.5 eV of the Fermi level the density of states, per eV and atom and averaged over about 0.1 eV, is highest (3.62) at +0.95 eV. Unaveraged, it is under 0.002, as in a gap or a very light band, from about −1.37 to −0.42 eV.", "The remaining notes are on the crystal's structure and ground state.", "The ground state's moments on protactinium are the spins alone, without the orbital moments that spin–orbit coupling brings. The real moments on protactinium, and their order, may be quite different, or they may vanish.", "Spin–orbit coupling takes the ground state's density of states at the Fermi level from 0.42 to 0.69 per eV per atom. So large a change may come from a sharp peak, and is then unreliable."]}, "run_times": {"this_property": ["Our DFT code, r²SCAN single point with density of states (26 atoms, 100 k-points, 700-point k-mesh for the density of states, spin-polarised): 24 min on 16 vCPUs (Intel Xeon)."]}}